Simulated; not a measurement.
{"series": "Core-level shifts of Al in rutile SnO₂", "what_changes": "its site, its partner and the charge", "about": "These values are gathered from the members' own records, and the series may have further members that aren't given here. A pair of members is compared in the methods that have both. The methods disagree on it if two put it in opposite orders, each by more than any stated margin, and it's otherwise too close to tell if one is within that margin. Signs are counted likewise. A percentage is null where the mean size is within the margin. Agreement between methods doesn't show that they're right.", "quantities": [{"quantity": "its Al 2p shift, against the line of Al_Sn(-1) in the same crystal, in eV", "methods_and_checks": ["Each is a ΔSCF shift in VASP, with a whole core hole, on r²SCAN's structure in a cell of 120 sites, and is positive for a higher binding energy. A small v is a vacancy. This method missed its lab check: r²SCAN's shifts of hosts' atoms were a mean 56% off those measured for the same bonds at surfaces, at interfaces and in films, mostly too large at charged defects and too small at neutral ones, and its shifts of guests were 89% off. That of Si–H in silicon had the wrong sign, and no metal's line was checked. In our tests on a few gas molecules, the frozen core of this PAW file for Al put two Al 2p shifts a mean 0.15 eV (12%) off all-electron ΔSCF's in PySCF."], "members": [{"member": "Al_Sn–F_O(0)", "note": "The Al has 5 O at 1.83 to 1.93 Å and 1 F at 2.25 Å.", "r²SCAN": 0.47, "HSE06": 0.48, "PBEsol": 0.45}, {"member": "Al_Sn–Nb_Sn(0)", "note": "The Al has 6 O at 1.91 to 2.09 Å.", "r²SCAN": 0.75, "HSE06": 0.76, "PBEsol": 0.72}, {"member": "Al_Sn–Sb_Sn(0)", "note": "The Al has 6 O at 1.93 to 2.02 Å.", "r²SCAN": 0.56, "HSE06": 0.57, "PBEsol": 0.53}, {"member": "Al_Sn–Ta_Sn(0)", "note": "The Al has 6 O at 1.91 to 2.08 Å.", "r²SCAN": 0.73, "HSE06": 0.74, "PBEsol": 0.7}, {"member": "Al_Sn–v_O(+1)", "note": "The Al has 5 O at 1.77 to 1.92 Å.", "r²SCAN": 0.61, "HSE06": 0.63, "PBEsol": 0.6}], "agreement": {"margin": 0.1, "all methods": {"on_each_member's_sign": {"agree": 5, "disagree": 0}, "on_each_pair's_order": {"agree": 6, "disagree": 0, "too_close_to_tell": 4}}, "HSE06 against r²SCAN": {"on_each_member's_sign": {"agree": 5, "disagree": 0}, "on_each_pair's_order": {"agree": 7, "disagree": 0, "too_close_to_tell": 3}, "mean_difference": 0.012, "mean_absolute_difference_as_percent_of_the_mean_size": 1.9, "mean_absolute_difference_in_changes_between_members_as_percent_of_their_mean_size": 2.7}, "PBEsol against r²SCAN": {"on_each_member's_sign": {"agree": 5, "disagree": 0}, "on_each_pair's_order": {"agree": 6, "disagree": 0, "too_close_to_tell": 4}, "mean_difference": -0.024, "mean_absolute_difference_as_percent_of_the_mean_size": 3.8, "mean_absolute_difference_in_changes_between_members_as_percent_of_their_mean_size": 6.8}}}]}